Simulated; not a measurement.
{"property": "how strain changes a point defect's energies", "host": "zinc-blende InP", "formula": "InP", "defect": "Cl on a site of P", "symbol": "Cl_P", "method": "Plane-wave PAW DFT, in a supercell of 256 sites with one k-point away from Γ, Gaussian smearing of 0.01 eV and no symmetry, at 0 K and without vibrations, dispersion or spin–orbit coupling. Each charge starts from its own lowest site, structure and spin, which a search of many sites, rebonded shapes and random moves had found in r²SCAN and HSE06, without strain. HSE06 relaxed the atoms to 0.005 eV/Å without strain, and to 0.01 at each strain of the series. DD-r²SCAN and r²SCAN each moved the atoms again, without strain. Each method has its own lattice and elastic constants, and its cutoff's middle is 390 eV in HSE06, 450 eV in DD-r²SCAN and 450 eV in r²SCAN. DD-r²SCAN is a dielectric-dependent global hybrid on r²SCAN, whose 10.3% of exact exchange is the inverse of r²SCAN's optical permittivity. Each relaxed cell was searched for lower electronic states. A strained one starts from the unstrained structure and magnetic order, so another form may come lower under strain. Dipoles come from the stress less the perfect supercell's, averaged over the defect's own symmetry. Charged formation energies have Kumagai and Oba's correction, with r²SCAN's static permittivity and its slope in the strain. Their dipoles take the band edge's own slope, in place of the program's estimated offset.", "known_error": "Against measurements, and as a share of their mean size, HSE06 missed the volumes of 12 dopants in Si, Ge, GaAs and diamond by 20% on average, the pressure shifts of 16 levels in Si, Ge, GaAs and InP by 19%, and the traceless dipoles of 6 defects in Si and diamond by 26%, with every clear sign right. Most of those levels' shifts are largely the band's own. No other host was checked, and so no oxide or nitride.", "definitions": "Strain and stress are positive in tension. The conventional cell's a lies along x and its b in the plane of x and y, and tensors are listed as xx, yy, zz, yz, xz and xy. The elastic dipole is minus the formation energy's slope in the strain, with the atoms' chemical potentials fixed. The relaxation volume is that energy's slope in the pressure, where 1 Å³ is 6.24 meV/GPa. It's the crystal's change of volume at a fixed number of sites. An atom's listed neighbours are only its nearest, and may leave out bonds that are over about a tenth longer. A charged defect's values depend on where its electrons go, and have the Fermi level tied to the valence band's top unless they name the conduction band. Where a strain splits either edge, dipoles and slopes take its mean, while the series takes the highest valence state and the lowest conduction one. Under biaxial strain the crystal is a film on the named plane with a free face, and under uniaxial stress a bar along the named direction with free sides, both by linear elasticity.", "notes": [], "host_crystal": {"space_group": "F-43m", "a_b_c_Å": {"HSE06": [5.902, 5.902, 5.902], "DD-r²SCAN": [5.892, 5.892, 5.892], "r²SCAN": [5.907, 5.907, 5.907]}, "volume_per_atom_Å3": {"HSE06": 25.7, "DD-r²SCAN": 25.57, "r²SCAN": 25.76}, "bulk_modulus_GPa": {"HSE06": 69, "DD-r²SCAN": 71, "r²SCAN": 68}, "elastic_constants_in_HSE06_GPa": {"C11": 100, "C12": 54, "C44": 47}, "band_gap_eV": {"HSE06": 1.36, "DD-r²SCAN": 1.53, "r²SCAN": 1.03}, "gap_under_pressure_meV_per_GPa": {"HSE06": 88.5, "DD-r²SCAN": 87.7, "r²SCAN": 85.5}, "dipole_to_add_per_unit_charge_for_the_conduction_band_in_HSE06_eV": [6.1, 6.1, 6.1, 0.0, 0.0, 0.0]}, "states": [{"charge": 2, "net_spin_μB": 0, "structure_in_HSE06": {"point_group_within_0.04_Å": "-43m", "in_words": "One Cl has 4 In at 2.89 to 2.90 Å, and lies on a site of P, which in the perfect crystal has 4 neighbours at a mean 2.56 Å. The host's other largest moves are In by 0.34 Å, In by 0.34 Å, In by 0.34 Å and In by 0.34 Å.", "nearest_atoms_Å": ["Cl 0.00 0.00 0.00", "In -1.67 1.67 -1.67", "In 1.67 -1.67 -1.67", "In -1.67 -1.67 1.67", "In 1.67 1.67 1.67"]}, "Bader_charges_and_volumes_in_HSE06": "Cl -0.72 e and 32.0 Å³; the perfect host's In +0.99 e and 21.4 Å³; the perfect host's P -0.99 e and 30.0 Å³", "elastic_dipole_eV": {"HSE06": [6.8, 6.8, 6.8, 0.0, 0.0, 0.0], "DD-r²SCAN": [6.7, 6.7, 6.7, 0.0, 0.0, 0.0], "r²SCAN": [6.6, 6.6, 6.6, 0.0, 0.0, 0.0]}, "relaxation_volume_Å3": {"HSE06": 15.8, "DD-r²SCAN": 15.0, "r²SCAN": 15.5}, "relaxation_volume_with_the_Fermi_level_at_the_conduction_band_Å3": {"HSE06": 44.2, "DD-r²SCAN": 43.1, "r²SCAN": 42.8}, "slopes_of_the_formation_energy": {"meV_per_%_of_biaxial_strain": {"(0 0 1)": {"HSE06": -64, "DD-r²SCAN": -60, "r²SCAN": -60}}, "meV_per_%_of_strain_under_uniaxial_stress": {"[1 1 0]": {"HSE06": -31, "DD-r²SCAN": -30, "r²SCAN": -30}}}}], "agreement_of_the_methods": "Each of the defect's volumes and slopes has 3 methods. Of the 4 that aren't close to zero, they agree on every sign, and their range is a median 5% of the largest size.", "series_in_HSE06": {"hydrostatic_pressure": {"volume_change_%": [-1.5, 0.0, 1.5], "pressure_GPa": [1.08, 0.0, -1.0], "band_gap_eV": [1.456, 1.364, 1.272], "charge_+2": {"change_in_formation_energy_meV": [103, 0, -103], "the_same_at_the_conduction_band_meV": [286, 0, -287], "mean_distance_from_Cl_to_its_4_nearest_In_Å": [2.871, 2.895, 2.918]}}, "biaxial_strain_on_(0 0 1)": {"strain_%": [-2.0, -1.0, 0.0, 1.0, 2.0], "stress_GPa": [-2.05, -0.99, 0.0, 0.94, 1.82], "volume_change_per_unit_strain": 0.93, "band_gap_eV": [1.398, 1.384, 1.364, 1.24, 1.119], "rise_of_the_valence_top_beyond_its_mean_slope_meV": [75, 36, 0, 66, 127], "what_spin–orbit_coupling_would_add_to_that_rise_meV": [-3, -2, 0, -21, -28], "charge_+2": {"change_in_formation_energy_meV": [260, 131, 0, 64, 111], "the_same_at_the_conduction_band_meV": [327, 170, 0, -185, -380], "mean_distance_from_Cl_to_its_4_nearest_In_Å": [2.867, 2.881, 2.895, 2.909, 2.924]}}, "uniaxial_stress_along_[1 1 0]": {"strain_%": [-1.0, 0.0, 1.0], "stress_GPa": [-0.97, 0.0, 0.94], "volume_change_per_unit_strain": 0.46, "band_gap_eV": [1.339, 1.364, 1.302], "rise_of_the_valence_top_beyond_its_mean_slope_meV": [51, 0, 32], "what_spin–orbit_coupling_would_add_to_that_rise_meV": [-18, 0, -8], "charge_+2": {"change_in_formation_energy_meV": [132, 0, 31], "the_same_at_the_conduction_band_meV": [81, 0, -94], "mean_distance_from_Cl_to_its_4_nearest_In_Å": [2.888, 2.895, 2.902]}}}, "run_times": ["HSE06 relaxation and search for lower states of the perfect supercell, in the DFT code (256 atoms): 72 s on one H200.", "HSE06 relaxation and search for lower states, in the DFT code (256 atoms): 65 s on one H200.", "HSE06 relaxations and searches for lower states under strain of the perfect supercell, in the DFT code, 3 runs (256 atoms): 112 to 225 s each on one H200.", "HSE06 relaxations and searches for lower states under strain, in the DFT code (256 atoms): 459 s on one H200.", "DD-r²SCAN relaxation and search for lower states of the perfect supercell, in the DFT code (256 atoms): 83 s on one H200.", "DD-r²SCAN relaxation and search for lower states, in the DFT code (256 atoms): 86 s on one H200.", "r²SCAN relaxation and search for lower states of the perfect supercell, in the DFT code (256 atoms): 167 s on 32 vCPUs (AMD EPYC).", "r²SCAN relaxation and search for lower states, in the DFT code (256 atoms): 344 s on 32 vCPUs (Intel Xeon)."]}